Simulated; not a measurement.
{"material": "I4/m Nb₅Se₄(110) on I4/mmm Ba₂ZrS₄(001)", "family": "metals on semiconductors and insulators", "design": {"substrate": "Ba2ZrS4", "film": "Nb5Se4", "fit": 1}, "method": "One abrupt interface between two stoichiometric slabs in vacuum, at 0 K, with the film strained to the substrate. Each crystal was relaxed beforehand in r²SCAN+rVV10 in VASP. The learned potential PET-MAD ranked its faces and endings, and with D3 chose the arrangement, and but for a ferromagnet set the film's thinning and inner displacements and each slab's far face, which DFT holds as they are. r²SCAN+rVV10 in our DFT code (PAW, 480 eV, dipole correction) relaxed up to 6 Å on each side of the interface, and the same atoms of each slab alone, for up to three pairs of endings. The values are those of the pair with the highest work of separation less what its two cuts cost in the potential. Band edges are those of the unstrained bulk crystals in HSE06, plus any spin–orbit shift from r²SCAN in VASP, lined up by the atoms' potentials in each slab's middle, and followed to the interface along any field there.", "check_against_measurements": {"summary": "The barriers were compared with published measurements on 249 pairs, whatever face was measured and with a pair's two barriers related by its measured gap, and were 0.45 eV off for electrons and 0.53 for holes (root mean square), with the largest misses on wide gaps. Their differences between two substrates under one metal beat predicting none, though for electrons only narrowly without the gaps of over 5 eV, but those between two metals on one substrate didn't: they were 0.44 eV off against 0.38, though 70% of those measured at 0.2 eV or more had the right sign. The works were compared with those of 62 pairs, mostly from liquid drops on ceramics or glass and then raised by 28% (the median by which the solid metals' calculated surface energies exceed their liquids' measured surface tensions), and were 0.76 J/m² too high on average, most of all on nitrides, SiC and diamond, and their differences were worse than predicting none (1.04 against 0.54 J/m²). The dipole is unchecked. Where two metals' barriers were calculated to differ by 0.65 eV or more, the measured difference was typically a third of that, so a ranking of metals is the calculation's, and may not hold in real contacts. The 25 electron barriers that were calculated at 0.6 eV or less, with 1.5 eV or more for holes, were 0.5 eV too low on average. About a fifth of the library was added after this comparison: most of its magnets, ordered alloys and semimetals, every crystal of over 24 atoms, and those with Pr, Nd or a noble gas. Eleven electron barriers with those metals, seven of them Cr's, were then 0.77 eV off, or 0.43 without Cr on BN, which was 2.2 eV too low. Three more were stopped unfinished.", "properties": {"electron barrier": {"bar": "missed, with an error in a change of substrate of 0.63 eV, against a bar of 0.40 and 1.31 for predicting no change", "least_change_taken_as_resolved": "0.65 eV"}, "hole barrier": {"bar": "missed, with an error in a change of substrate of 0.80 eV, against a bar of 0.40 and 1.71 for predicting no change", "least_change_taken_as_resolved": "0.8 eV"}}, "failed": {"a barrier's change between two metals on one substrate": "an error of 0.44 eV, against a bar of 0.40 and 0.38 for predicting no change", "work of separation": "an error in a change of 1.04 J/m², against a bar of 0.45 and 0.54 for predicting no change"}}, "known_limit": "Against measurements of liquid metals on crystals with a gap, this method's works of separation did worse than predicting no change. They are those of ideal, clean faces, and can be many times the measured ones, above all on diamond, SiC and nitrides. Our DFT code often warns that a k-mesh, which is shifted off Γ, lacks the crystal's symmetry. For 107 bulk crystals with that warning, the HSE06 gaps were within 0.1 eV of VASP's. Its effect on the slabs is untested.", "warnings": ["Nothing tests whether the two crystals would react, or whether this interface could be grown. Other faces, endings or oxygen contents can give very different values."], "caution": "Some of these results are doubtful; see the notes after them.", "substrate": {"formula": "Ba2ZrS4", "space_group": "I4/mmm", "lattice_lengths_A": [4.958, 4.958, 15.764], "face": "(001)", "cells_in_the_ending": 1, "outer_planes_before_relaxing": "S, Ba at 0.3 Å, ZrS₂ at 2.6 Å", "hse06_gap_eV": 1.36, "spin_orbit_coupling_included": true, "bare_ionisation_energy_eV": 4.93, "bare_electron_affinity_eV": 3.56}, "film": {"formula": "Nb5Se4", "space_group": "I4/m", "lattice_lengths_A": [9.904, 9.904, 3.444], "face": "(110)", "cells_in_the_ending": 1, "outer_planes_before_relaxing": "NbSe, Se at 0.8 Å, Nb at 1.9 Å, Nb at 2.4 Å", "bare_work_function_eV": 3.73}, "fit": "4 cells of Nb₅Se₄(110) on 4 of Ba₂ZrS₄(001), with [001] along [1-10], in 98.3 Å² and 156 atoms; the film is strained by +1.8% and +0.1% in the plane and −0.7% along its normal", "values": {"electron_barrier_eV": -0.21, "hole_barrier_eV": 1.57, "work_of_separation_J_per_m2": 0.72, "shortest_distance_across_A": 2.6, "interface_dipole_eV": 0.37}, "standard_errors": {"electron_barrier_eV": 0.21, "hole_barrier_eV": 0.21}, "definitions": {"electron_barrier_eV": "The substrate's conduction edge less the Fermi level.", "hole_barrier_eV": "The Fermi level less the substrate's valence edge.", "work_of_separation_J_per_m2": "The energy to part the interface into two relaxed slabs, with the film still strained.", "shortest_distance_across_A": "The shortest distance between an atom of the substrate and one of the film.", "interface_dipole_eV": "How far joining raises the film's levels against the substrate's, from where a common vacuum level puts them.", "standard_errors": "Rough allowances for tied endings, a field in a slab or charge in r²SCAN's bands. They aren't statistical, and leave out the method's own error."}, "search": ["the learned potential PET-MAD, with D3's dispersion, relaxed 32 placings, and has a work of separation of 0.80 J/m² for this one", "Ba₂ZrS₄ ends, before relaxing and in one cell of its face, in S, Ba at 0.3 Å, ZrS₂ at 2.6 Å", "Nb₅Se₄ ends, before relaxing and in one cell of its face, in NbSe, Se at 0.8 Å, Nb at 1.9 Å, Nb at 2.4 Å"], "other_endings": [], "bonding": "shortest distance across 2.60 Å (Nb–S, the film's atom first); contacts within 1.17 times their covalent radii and 0.7 Å of both atoms' shortest: Nb–S 3.1 per nm² at 2.60–2.88 Å, Se–Ba 7.1 per nm² at 3.30–3.87 Å, Nb–Ba 1.0 per nm² at 3.35 Å", "structure": {"cell_A": [[4.958, 4.958, 0.0], [-9.917, 9.917, 0.0], [0.0, 0.0, 48.0]], "symbols": "S Ba Zr S S Ba S S Ba Zr S S Ba S S Ba Zr S S Ba S S Ba Zr S S Ba S S Ba Zr S S Ba S S Ba Zr S S Ba S S Ba Zr S S Ba S S Ba Zr S S Ba S S Ba Zr S S Ba S S Ba Zr S S Ba S S Ba Zr S S Ba S S Ba Zr S S Ba S Se Nb Se Nb Nb Nb Se Nb Se Se Nb Se Nb Nb Nb Se Nb Se Se Nb Se Nb Nb Nb Se Nb Se Se Nb Se Nb Nb Nb Se Nb Se Se Nb Se Nb Nb Nb Se Nb Se Se Nb Se Nb Nb Nb Se Nb Se Se Nb Se Nb Nb Nb Se Nb Se Se Nb Se Nb Nb Nb Se Nb Se", "substrate_atoms": 84, "positions_from_the_learned_potential_A": [[-0.01, 9.91, 6.53], [-2.47, 7.44, 6.96], [-4.96, 4.96, 9.07], [-2.48, 9.91, 9.1], [0.01, 7.44, 9.1], [-2.48, 7.44, 11.34], [-4.96, 4.96, 11.68], [-2.48, 7.44, 14.4], [-4.96, 4.96, 14.75], [-2.48, 7.44, 16.98], [-0.0, 7.44, 16.98], [-2.48, 9.92, 16.98], [-0.0, 9.92, 19.22], [-2.48, 7.44, 19.56], [-0.0, 9.92, 22.29], [-2.48, 7.44, 22.63], [0.01, 9.89, 24.87], [-2.45, 4.97, 24.92], [-4.94, 7.45, 24.86], [-2.45, 7.38, 27.15], [-0.06, 9.97, 27.35], [-4.96, 9.91, 6.53], [-7.43, 7.44, 6.96], [-4.96, 9.91, 9.07], [-7.44, 9.91, 9.1], [-4.95, 7.44, 9.1], [-2.48, 12.4, 11.34], [-4.96, 9.92, 11.68], [-2.48, 12.4, 14.4], [-4.96, 9.92, 14.75], [-2.48, 12.4, 16.98], [-4.96, 7.44, 16.98], [-7.44, 9.92, 16.98], [-4.96, 9.92, 19.22], [-7.44, 7.44, 19.56], [-4.96, 9.92, 22.29], [-7.44, 7.44, 22.63], [-4.95, 9.89, 24.73], [-2.5, 9.88, 24.86], [-4.94, 12.35, 25.08], [-2.33, 12.22, 26.97], [-4.67, 9.58, 27.83], [4.95, 4.95, 6.53], [-7.43, 12.39, 6.96], [-9.91, 9.91, 9.07], [2.48, 4.96, 9.1], [-4.95, 12.39, 9.1], [2.48, 2.48, 11.34], [0.0, 0.0, 11.68], [2.48, 2.48, 14.4], [0.0, 0.0, 14.75], [2.48, 2.48, 16.98], [-4.96, 12.4, 16.98], [2.48, 4.96, 16.98], [4.96, 4.96, 19.22], [2.48, 2.48, 19.56], [4.96, 4.96, 22.29], [2.48, 2.48, 22.63], [-4.96, 14.87, 24.93], [-7.4, 9.9, 25.08], [0.02, 2.48, 24.78], [2.37, 2.61, 27.07], [4.69, 5.22, 27.37], [-0.01, 4.95, 6.53], [-2.47, 2.48, 6.96], [0.0, 4.96, 9.07], [-2.48, 4.96, 9.1], [0.01, 2.48, 9.1], [2.48, 7.44, 11.34], [0.0, 4.96, 11.68], [2.48, 7.44, 14.4], [0.0, 4.96, 14.75], [2.48, 7.44, 16.98], [-0.0, 2.48, 16.98], [-2.48, 4.96, 16.98], [-0.0, 4.96, 19.22], [-2.48, 2.48, 19.56], [-0.0, 4.96, 22.29], [-2.48, 2.48, 22.63], [0.03, 4.94, 24.77], [2.48, 4.94, 24.77], [-0.01, 7.41, 24.91], [-2.46, 2.49, 26.87], [0.17, 4.83, 27.51], [-2.98, 10.25, 41.47], [0.58, 6.69, 41.04], [0.44, 9.31, 40.76], [-1.18, 10.93, 39.55], [2.2, 7.55, 39.08], [-0.65, 7.93, 38.69], [-2.33, 9.6, 37.52], [-2.45, 12.2, 36.91], [1.07, 8.69, 36.77], [-1.68, 11.44, 34.54], [1.84, 7.92, 34.4], [-0.76, 8.05, 33.75], [-2.43, 9.78, 32.63], [-1.52, 3.89, 32.19], [0.59, 9.29, 31.76], [-1.15, 10.94, 30.5], [-3.87, 10.78, 30.08], [-0.17, 7.51, 29.9], [0.74, 4.06, 41.47], [-5.62, 10.41, 41.04], [-5.75, 13.03, 40.76], [2.54, 4.73, 39.55], [-4.0, 11.27, 39.08], [-6.85, 11.65, 38.69], [1.39, 3.41, 37.52], [1.27, 6.0, 36.91], [-5.13, 12.4, 36.77], [2.04, 5.25, 34.54], [-4.36, 11.64, 34.4], [-6.95, 11.76, 33.71], [1.27, 3.54, 32.63], [-2.75, 12.55, 32.18], [-5.49, 12.99, 31.76], [2.7, 4.58, 30.56], [0.15, 4.87, 30.04], [-6.48, 11.26, 29.97], [-5.46, 7.77, 41.47], [-1.9, 4.22, 41.04], [-2.04, 6.83, 40.76], [-3.66, 8.45, 39.55], [-0.28, 5.08, 39.08], [-3.13, 5.45, 38.69], [-4.81, 7.12, 37.52], [-4.93, 9.72, 36.91], [-1.41, 6.21, 36.77], [-4.16, 8.96, 34.54], [-0.64, 5.44, 34.4], [-3.24, 5.56, 33.83], [-4.94, 7.2, 32.63], [0.88, 6.37, 32.25], [-1.93, 6.62, 31.76], [-3.5, 8.29, 30.66], [-5.96, 8.7, 30.05], [-2.59, 4.85, 29.83], [3.22, 6.53, 41.47], [-3.14, 12.89, 41.04], [-8.23, 10.55, 40.76], [0.06, 2.26, 39.55], [-6.47, 8.79, 39.08], [-4.37, 14.13, 38.69], [3.87, 5.89, 37.52], [-1.21, 3.53, 36.91], [-7.61, 9.93, 36.77], [-0.44, 2.77, 34.54], [-6.84, 9.16, 34.4], [-4.48, 14.25, 33.87], [3.77, 5.99, 32.63], [-5.3, 10.08, 32.24], [-8.22, 10.33, 31.76], [0.12, 2.2, 30.55], [2.43, 7.15, 30.29], [-3.72, 13.49, 29.79]], "relaxed_positions_A": [[-0.01, 9.91, 6.53], [-2.47, 7.44, 6.96], [-4.96, 4.96, 9.07], [-2.48, 9.91, 9.1], [0.01, 7.44, 9.1], [-2.48, 7.44, 11.34], [-4.96, 4.96, 11.68], [-2.48, 7.44, 14.4], [-4.96, 4.96, 14.75], [-2.48, 7.44, 16.98], [0.0, 7.44, 16.98], [-2.48, 9.92, 16.98], [0.0, 9.92, 19.22], [-2.48, 7.44, 19.56], [0.0, 9.92, 22.29], [-2.48, 7.44, 22.63], [0.02, 9.89, 24.89], [-2.46, 4.97, 24.89], [-4.95, 7.44, 24.82], [-2.48, 7.38, 27.22], [-0.04, 9.99, 27.35], [-4.96, 9.91, 6.53], [-7.43, 7.44, 6.96], [-4.96, 9.91, 9.07], [-7.44, 9.91, 9.1], [-4.95, 7.44, 9.1], [-2.48, 12.4, 11.34], [-4.96, 9.92, 11.68], [-2.48, 12.4, 14.4], [-4.96, 9.92, 14.75], [-2.48, 12.4, 16.98], [-4.96, 7.44, 16.98], [-7.44, 9.92, 16.98], [-4.96, 9.92, 19.22], [-7.44, 7.44, 19.56], [-4.96, 9.92, 22.29], [-7.44, 7.44, 22.63], [-4.94, 9.89, 24.8], [-2.49, 9.88, 24.83], [-4.94, 12.36, 25.06], [-2.31, 12.21, 27.02], [-4.71, 9.62, 27.71], [4.95, 4.95, 6.53], [-7.43, 12.39, 6.96], [-9.91, 9.91, 9.07], [2.48, 4.96, 9.1], [-4.95, 12.39, 9.1], [2.48, 2.48, 11.34], [0.0, 0.0, 11.68], [2.48, 2.48, 14.4], [0.0, 0.0, 14.75], [2.48, 2.48, 16.98], [-4.96, 12.4, 16.98], [2.48, 4.96, 16.98], [4.96, 4.96, 19.22], [2.48, 2.48, 19.56], [4.96, 4.96, 22.29], [2.48, 2.48, 22.63], [-4.96, 14.87, 24.96], [-7.41, 9.9, 25.05], [0.02, 2.48, 24.76], [2.37, 2.6, 27.09], [4.68, 5.24, 27.39], [-0.01, 4.95, 6.53], [-2.47, 2.48, 6.96], [0.0, 4.96, 9.07], [-2.48, 4.96, 9.1], [0.01, 2.48, 9.1], [2.48, 7.44, 11.34], [0.0, 4.96, 11.68], [2.48, 7.44, 14.4], [0.0, 4.96, 14.75], [2.48, 7.44, 16.98], [0.0, 2.48, 16.98], [-2.48, 4.96, 16.98], [0.0, 4.96, 19.22], [-2.48, 2.48, 19.56], [0.0, 4.96, 22.29], [-2.48, 2.48, 22.63], [0.02, 4.94, 24.82], [2.48, 4.94, 24.76], [-0.01, 7.41, 24.9], [-2.49, 2.52, 26.94], [0.14, 4.81, 27.48], [-2.99, 10.28, 41.53], [0.57, 6.72, 41.09], [0.44, 9.33, 40.82], [-1.19, 10.96, 39.6], [2.19, 7.58, 39.14], [-0.66, 7.95, 38.74], [-2.34, 9.63, 37.57], [-2.46, 12.23, 36.97], [1.06, 8.71, 36.82], [-1.69, 11.47, 34.59], [1.83, 7.95, 34.45], [-0.79, 8.09, 33.77], [-2.52, 9.75, 32.61], [-1.55, 3.91, 32.23], [0.56, 9.24, 31.76], [-1.15, 10.93, 30.55], [-3.89, 10.79, 30.12], [-0.12, 7.51, 29.81], [0.73, 4.08, 41.53], [-5.63, 10.44, 41.09], [-5.76, 13.05, 40.82], [2.53, 4.76, 39.6], [-4.0, 11.3, 39.14], [-6.86, 11.67, 38.74], [1.38, 3.43, 37.57], [1.26, 6.03, 36.97], [-5.14, 12.43, 36.82], [2.03, 5.27, 34.59], [-4.37, 11.67, 34.45], [-7.0, 11.81, 33.77], [1.27, 3.6, 32.66], [-2.78, 12.57, 32.25], [-5.54, 12.98, 31.8], [2.69, 4.6, 30.56], [0.1, 4.89, 30.08], [-6.46, 11.26, 29.95], [-5.47, 7.8, 41.53], [-1.91, 4.24, 41.09], [-2.04, 6.85, 40.82], [-3.67, 8.48, 39.6], [-0.29, 5.1, 39.14], [-3.14, 5.47, 38.74], [-4.81, 7.15, 37.57], [-4.94, 9.75, 36.97], [-1.42, 6.23, 36.82], [-4.16, 8.99, 34.59], [-0.65, 5.47, 34.45], [-3.24, 5.59, 33.76], [-4.93, 7.34, 32.62], [0.89, 6.41, 32.27], [-1.86, 6.67, 31.77], [-3.44, 8.26, 30.52], [-5.96, 8.71, 30.14], [-2.58, 4.85, 29.83], [3.21, 6.56, 41.53], [-3.15, 12.92, 41.09], [-8.24, 10.57, 40.82], [0.05, 2.28, 39.6], [-6.48, 8.82, 39.14], [-4.38, 14.15, 38.74], [3.86, 5.91, 37.57], [-1.22, 3.55, 36.97], [-7.62, 9.95, 36.82], [-0.45, 2.79, 34.59], [-6.85, 9.19, 34.45], [-4.5, 14.27, 33.86], [3.71, 6.02, 32.66], [-5.34, 10.16, 32.28], [-8.19, 10.37, 31.8], [0.14, 2.21, 30.61], [2.44, 7.17, 30.28], [-3.69, 13.48, 29.83]], "largest_force_eV_per_A": 0.018}, "notes_on_the_results": {"warnings": ["The Fermi level has reached r²SCAN's own conduction band, whose carriers hold it back, so the barriers are less sure. The edges are read just behind the relaxed atoms.", "A negative barrier's size isn't reliable, since the edges were corrected after the charge had settled, and the k-mesh misses the band's extremum. It means that there is little or no barrier, and that the other is about the gap."]}, "run_times": ["structure search with the learned potential PET-MAD and D3 (156 atoms): 219 s on 16 vCPUs (AMD EPYC).", "r²SCAN+rVV10 potentials and edges of a bulk crystal in our DFT code (7 atoms): 7 s on 16 vCPUs (AMD EPYC).", "HSE06 band edges of a bulk crystal in our DFT code (7 atoms): 10 s on 16 vCPUs (AMD EPYC).", "r²SCAN+rVV10 relaxation of a slab in our DFT code, 3 runs (72 to 156 atoms): 37 to 790 s each on 16 vCPUs (AMD EPYC).", "r²SCAN+rVV10 single point of a slab in our DFT code, 3 runs (72 to 156 atoms): 66 to 359 s each on 16 vCPUs (AMD EPYC, Intel Xeon)."]}